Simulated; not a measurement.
{"material": "One layer of GaSe-type AlS on one polar layer of α-In₂Se₃, in both of its polarities", "series": ["One layer of a semiconductor on one of α-In₂Se₃: the semiconductor, and with it the polar layer's strain changes", "One layer of GaSe-type AlS on one polar layer: the polar layer, and with it that layer's strain changes"], "method": "Plane-wave PAW DFT in VASP, with static nuclei and a dipole correction, for a free-standing stack. It's relaxed in r²SCAN+rVV10 at 380 eV and 6×6 k-points, and again in each of rev-vdW-DF2 and optB86b-vdW, on that method's own lattice. The cell has 2×2 of the semiconductor, on its own lattice, over √3×√3 of the polar layer, which is strained to fit it. Their lattices are 30° apart. HSE06-D3(BJ) gives single points on the r²SCAN+rVV10 structures, at 350 eV and 3×3 k-points. Levels are generalised Kohn–Sham ones, on the mesh and the lines of symmetry, or for HSE06 on its mesh and at the main method's edges and valleys. Spin–orbit coupling is left out unless it's named, and starts with spin were tried in r²SCAN+rVV10. Each layer's type of structure is assumed, and it may never have been made in that form. In each polarity, every registry in which the layers share a threefold axis was roughly relaxed in rev-vdW-DF2, with the semiconductor as it is and turned by 60°, and all methods take the lowest. No lower symmetry was tried. The FFT grids are set by hand, so that compared runs share them, and VASP warns wherever one is under its accurate size.", "definitions": "The binding energy is against the layers alone on the same lattice, per area of one interface, and a spacing is between the facing planes of atoms. The potential's step is the electrostatic potential in the vacuum above less that below, and so is positive where the dipole points up. An electron's vacuum level is that much higher below than above. The polarisation is the dipole per area, which is ε₀ times the step. The moved electrons are those that cross the middle of a gap as the layers are put together. A layer's edge is its highest filled or lowest empty state that lies mostly on its atoms, and is null if under 70% of that state does, if it may be a nearly free state, if the filled and empty bands cross, or if none was among the calculated bands.", "known_errors": ["These junctions weren't checked against measurements. The polar layer's strain moves its band edges, and a real junction would have a moiré in its place.", "These methods' gaps, HSE06's included, are usually under a free layer's quasiparticle gap, so they can close the gap, and move charge across it, where a real junction wouldn't."], "layers_from_the_bottom": [{"layer": "α-In₂Se₃", "structure": "of α-In₂Se₃'s type", "r²SCAN+rVV10": {"own_lattice_constant_A": 4.028, "strain_percent": 1.98, "size_of_its_own_step_V": 1.325}}, {"layer": "GaSe-type AlS", "structure": "of GaSe's type", "r²SCAN+rVV10": {"own_lattice_constant_A": 3.557, "strain_percent": 0.0, "size_of_its_own_step_V": 0.0}}], "polarities": {"its dipole towards the semiconductor, which lies on its fourfold side": {"rev-vdW-DF2's_rough_energy_in_each_registry_meV_per_A2": [0.0, 0.0, 0.03], "binding_energy_meV_per_A2": {"r²SCAN+rVV10": 11.58}, "spacing_A": {"r²SCAN+rVV10": 3.49, "rev-vdW-DF2": 3.4, "optB86b-vdW": 3.4}, "potential's_step_V": {"r²SCAN+rVV10": 1.373, "rev-vdW-DF2": 1.193, "optB86b-vdW": 1.204, "HSE06-D3(BJ)": 1.403}, "electrons_moved_up_to_the_semiconductor_1e12_per_cm2": {"r²SCAN+rVV10": [-1.18]}, "gap_eV": {"r²SCAN+rVV10": 1.147, "rev-vdW-DF2": 0.749, "rev-vdW-DF2 with spin–orbit coupling": 0.74, "optB86b-vdW": 0.781, "HSE06": 1.517}, "valence_and_conduction_edges_against_the_vacuum_above_eV": {"r²SCAN+rVV10": [-5.433, -4.286], "rev-vdW-DF2": [-5.362, -4.613], "rev-vdW-DF2 with spin–orbit coupling": [-5.346, -4.606], "optB86b-vdW": [-5.32, -4.539], "HSE06": [-5.653, -4.136]}, "their_places_in_the_common_cell's_folded_zone": {"r²SCAN+rVV10": ["0.53 of the way from Γ to K, with 100% and 0% on the layers from the bottom", "Γ, with 97% and 3% on the layers from the bottom"], "rev-vdW-DF2 with spin–orbit coupling": ["0.50 of the way from Γ to K, with 100% and 0% on the layers from the bottom", "Γ, with 95% and 5% on the layers from the bottom"], "HSE06": ["0.53 of the way from Γ to K, with 100% and 0% on the layers from the bottom", "Γ, with 97% and 3% on the layers from the bottom"]}, "alignment": {"r²SCAN+rVV10": "straddling, with the valence edge on the polar layer and the conduction edge on the polar layer", "rev-vdW-DF2": "straddling, with the valence edge on the polar layer and the conduction edge on the polar layer", "rev-vdW-DF2 with spin–orbit coupling": "straddling, with the valence edge on the polar layer and the conduction edge on the polar layer", "optB86b-vdW": "straddling, with the valence edge on the polar layer and the conduction edge on the polar layer", "HSE06": "straddling, with the valence edge on the polar layer and the conduction edge on the polar layer"}, "semiconductor's_valence_and_conduction_edges_over_the_polar_layer's_eV": {"r²SCAN+rVV10": [null, 0.239], "rev-vdW-DF2": [null, 0.301], "rev-vdW-DF2 with spin–orbit coupling": [null, 0.294], "optB86b-vdW": [null, 0.263], "HSE06": [null, 0.198]}, "semiconductor's_edges_against_the_vacuum_below_the_polar_layer_eV": {"r²SCAN+rVV10": [null, -5.42], "rev-vdW-DF2": [null, -5.504], "rev-vdW-DF2 with spin–orbit coupling": [null, -5.498], "optB86b-vdW": [null, -5.479], "HSE06": [null, -5.342]}}, "its dipole away from the semiconductor, which lies on its sixfold side": {"rev-vdW-DF2's_rough_energy_in_each_registry_meV_per_A2": [0.0, 0.0, 0.02], "binding_energy_meV_per_A2": {"r²SCAN+rVV10": 12.0}, "spacing_A": {"r²SCAN+rVV10": 3.46, "rev-vdW-DF2": 3.36, "optB86b-vdW": 3.36}, "potential's_step_V": {"r²SCAN+rVV10": -1.216, "rev-vdW-DF2": -0.994, "optB86b-vdW": -1.009, "HSE06-D3(BJ)": -1.269}, "electrons_moved_up_to_the_semiconductor_1e12_per_cm2": {"r²SCAN+rVV10": [-2.48]}, "gap_eV": {"r²SCAN+rVV10": 0.764, "rev-vdW-DF2": 0.585, "rev-vdW-DF2 with spin–orbit coupling": 0.586, "optB86b-vdW": 0.617, "HSE06": 1.168}, "valence_and_conduction_edges_against_the_vacuum_above_eV": {"r²SCAN+rVV10": [-6.308, -5.543], "rev-vdW-DF2": [-6.251, -5.665], "rev-vdW-DF2 with spin–orbit coupling": [-6.241, -5.655], "optB86b-vdW": [-6.227, -5.609], "HSE06": [-6.637, -5.469]}, "their_places_in_the_common_cell's_folded_zone": {"r²SCAN+rVV10": ["0.62 of the way from M to K, with 12% and 88% on the layers from the bottom", "Γ, with 97% and 3% on the layers from the bottom"], "rev-vdW-DF2 with spin–orbit coupling": ["0.50 of the way from M to K, with 28% and 72% on the layers from the bottom", "Γ, with 95% and 5% on the layers from the bottom"], "HSE06": ["0.62 of the way from M to K, with 13% and 87% on the layers from the bottom", "Γ, with 98% and 2% on the layers from the bottom"]}, "alignment": {"r²SCAN+rVV10": "staggered, with the valence edge on the semiconductor and the conduction edge on the polar layer", "rev-vdW-DF2": "staggered, with the valence edge on the semiconductor and the conduction edge on the polar layer", "rev-vdW-DF2 with spin–orbit coupling": "staggered, with the valence edge on the semiconductor and the conduction edge on the polar layer", "optB86b-vdW": "staggered, with the valence edge on the semiconductor and the conduction edge on the polar layer", "HSE06": "staggered, with the valence edge on the semiconductor and the conduction edge on the polar layer"}, "semiconductor's_valence_and_conduction_edges_over_the_polar_layer's_eV": {"r²SCAN+rVV10": [0.396, 1.471], "rev-vdW-DF2": [null, 1.338], "rev-vdW-DF2 with spin–orbit coupling": [null, 1.327], "optB86b-vdW": [null, 1.319], "HSE06": [0.348, 1.517]}, "semiconductor's_edges_against_the_vacuum_below_the_polar_layer_eV": {"r²SCAN+rVV10": [-5.092, -2.856], "rev-vdW-DF2": [-5.257, -3.333], "rev-vdW-DF2 with spin–orbit coupling": [-5.251, -3.338], "optB86b-vdW": [-5.217, -3.281], "HSE06": [-5.368, -2.683]}}}, "changes_as_the_dipole_turns_towards_the_semiconductor": {"energy_meV_per_A2": {"r²SCAN+rVV10": 0.42, "rev-vdW-DF2": 0.58, "optB86b-vdW": 0.51, "HSE06-D3(BJ)": 0.57}, "methods_agree_on_the_lower_polarity": "yes", "potential's_step_V": {"r²SCAN+rVV10": 2.589, "rev-vdW-DF2": 2.187, "optB86b-vdW": 2.213, "HSE06-D3(BJ)": 2.672}, "mean_electrostatic_potential_at_the_semiconductor's_atoms_over_the_polar_layer's_V": {"r²SCAN+rVV10": 1.272, "rev-vdW-DF2": 1.06, "rev-vdW-DF2 with spin–orbit coupling": 1.056, "optB86b-vdW": 1.075, "HSE06": 1.322}, "semiconductor's_conduction_edge_over_the_polar_layer's_eV": {"r²SCAN+rVV10": -1.233, "rev-vdW-DF2": -1.037, "rev-vdW-DF2 with spin–orbit coupling": -1.033, "optB86b-vdW": -1.056, "HSE06": -1.319, "methods_agree_on_the_sign": "yes"}}, "r²SCAN+rVV10_structure_with_the_dipole_towards_the_semiconductor": {"cell_A": [[6.161, -3.557, 0.0], [6.161, 3.557, 0.0], [0.0, 0.0, 29.0]], "fractional_positions": {"Se": "0.6669 0.9998 0.2440; 0.0000 0.0000 0.3456; 0.6649 0.0017 0.4734; 0.9998 0.3333 0.2440; 0.3333 0.3333 0.3450; 0.0017 0.3334 0.4734; 0.3333 0.6669 0.2440; 0.6667 0.6667 0.3456; 0.3334 0.6649 0.4734", "In": "0.3333 0.9999 0.2881; 0.0000 0.0000 0.4323; 0.6667 0.3333 0.2881; 0.3333 0.3333 0.4316; 0.9999 0.6667 0.2881; 0.6667 0.6667 0.4323", "S": "0.8354 0.8313 0.5946; 0.8339 0.8325 0.7559; 0.8313 0.3333 0.5946; 0.8325 0.3336 0.7559; 0.3333 0.8354 0.5946; 0.3336 0.8339 0.7559; 0.3333 0.3333 0.5936; 0.3333 0.3333 0.7562", "Al": "0.0000 0.0000 0.6307; 0.0000 0.0000 0.7199; 0.0011 0.4978 0.6304; 0.0007 0.4989 0.7197; 0.5010 0.0011 0.6304; 0.5004 0.0007 0.7197; 0.4978 0.5010 0.6304; 0.4989 0.5004 0.7197"}}, "run_times": ["r²SCAN+rVV10 relaxation in VASP, 5 runs (4 to 5 atoms): 104 to 303 s each on 8 vCPUs (AMD EPYC, Intel Xeon).", "rev-vdW-DF2 relaxation in VASP, 3 runs (4 to 5 atoms): 114 to 220 s each on 8 vCPUs (AMD EPYC).", "rev-vdW-DF2 relaxation in VASP, 8 runs (31 atoms): 274 to 1,083 s each on 32 vCPUs (AMD EPYC, Intel Xeon).", "r²SCAN+rVV10 relaxation in VASP, 2 runs (31 atoms): 702 to 1,054 s each on 32 vCPUs (AMD EPYC).", "r²SCAN+rVV10 single point and bands in VASP, 2 runs (31 atoms): 628 to 776 s each on 32 vCPUs (AMD EPYC, Intel Xeon).", "r²SCAN+rVV10 single points in VASP (16 atoms): 552 s on 16 vCPUs (AMD EPYC).", "rev-vdW-DF2 single point and bands in VASP, 2 runs (31 atoms): 819 to 979 s each on 32 vCPUs (AMD EPYC, Intel Xeon).", "rev-vdW-DF2 single point and bands with spin–orbit coupling in VASP, 2 runs (31 atoms): 2,222 to 5,566 s each on 32 vCPUs (AMD EPYC, Intel Xeon).", "rev-vdW-DF2 single points in VASP (16 atoms): 398 s on 8 vCPUs (AMD EPYC).", "optB86b-vdW relaxation in VASP, 3 runs (4 to 5 atoms): 121 to 263 s each on 8 vCPUs (AMD EPYC).", "optB86b-vdW relaxation in VASP, 2 runs (31 atoms): 329 to 817 s each on 32 vCPUs (AMD EPYC, Intel Xeon).", "optB86b-vdW single point and bands in VASP, 2 runs (31 atoms): 719 to 885 s each on 32 vCPUs (AMD EPYC).", "optB86b-vdW single points in VASP (16 atoms): 221 s on 8 vCPUs (AMD EPYC).", "r²SCAN+rVV10 single points with spin in VASP, 2 runs (31 atoms): 1,141 to 1,814 s each on 32 vCPUs (AMD EPYC).", "r²SCAN+rVV10 single points of the layers, together and alone, in VASP, 2 runs (31 atoms): 553 to 1,220 s each on 32 vCPUs (AMD EPYC).", "HSE06-D3(BJ) single point in VASP, 2 runs (31 atoms): 1,323 to 1,593 s each on 32 vCPUs (Intel Xeon)."]}